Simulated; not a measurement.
{"material": "C2/m As₂Te₃(100) on Amm2 BaTiO₃(100)", "family": "junctions of semiconductors and insulators", "design": {"substrate": "BaTiO3 Amm2", "film": "As2Te3", "fit": 1}, "method": "One abrupt interface between two stoichiometric slabs in vacuum, at 0 K, with the film strained to the substrate. Indices are on the axes of each space group's standard setting. Each crystal was relaxed beforehand in r²SCAN+rVV10 in VASP. The learned potential PET-MAD ranked its faces and endings, and with D3 chose the arrangement, and but for magnetic metals and some other magnets set the film's thinning and inner displacements and each slab's far face, which DFT holds as they are. r²SCAN+rVV10 in our DFT code (PAW, 480 eV, dipole correction) relaxed up to 6 Å on each side of the interface, and the same atoms of each slab alone, for up to three pairs of endings. The values are those of the pair with the highest work of separation less the cost of its two cuts, which is the potential's less what the bare slabs gain in DFT. Band edges are those of the unstrained bulk crystals in HSE06, plus any spin–orbit shift from r²SCAN in VASP, lined up by the atoms' potentials in each slab's middle, and followed to the interface along any field there.", "check_against_measurements": {"summary": "The valence offsets were compared with published measurements on 103 pairs, whatever face was measured, and the conduction offsets on 40, many of them derived from measured gaps. They were 0.91 and 0.93 eV off (root mean square). Half of the valence offsets were within 0.38 eV, but 19 missed by over 1 eV, and the worst by 3.9 eV. Sorted afterwards, those with a face that is said to be made neutral by a partly filled plane, or with a warning of a field, did no better than predicting no change, and those with a gap of over 6 eV were about 1.2 eV off. The work and the dipole are unchecked. About a fifth of the library was added after this comparison: most of its magnets, ordered alloys and semimetals, every crystal of over 24 atoms, and those with Pr, Nd or a noble gas.", "properties": {"valence offset": {"bar": "missed, with a mean error in a change of 0.92 eV, against a bar of 0.35 and 1.76 for predicting no change", "least_change_taken_as_resolved": "0.95 eV"}, "conduction offset": {"bar": "missed, with a mean error in a change of 0.70 eV, against a bar of 0.35 and 1.42 for predicting no change", "least_change_taken_as_resolved": "0.95 eV"}}}, "known_limit": "Our DFT code often warns that a k-mesh, which is shifted off Γ, lacks the crystal's symmetry. For 107 bulk crystals with that warning, the HSE06 gaps were within 0.1 eV of VASP's. Its effect on the slabs is untested.", "warnings": ["Spin–orbit coupling may close or invert As₂Te₃'s gap, which these edges don't allow for, so they may be out by a few tenths of an eV.", "Nothing tests how far the two crystals would react in time, or whether this interface could be grown. Other faces, endings or oxygen contents can give very different values."], "substrate": {"formula": "BaTiO3", "space_group": "Amm2", "lattice_lengths_A": [3.972, 5.668, 5.683], "face": "(100)", "cells_in_the_ending": 1, "outer_planes_before_relaxing": "TiO₂, BaO at 2.0 Å", "on_the_relaxed_bare_face": "each element's outermost atom lies at a depth of 0.0 Å for O, 0.1 Å for Ti and 1.9 Å for Ba", "hse06_gap_eV": 3.52, "r2scan_rvv10_gap_without_spin_orbit_coupling_eV": 2.44, "spin_orbit_coupling_included": true, "bare_ionisation_energy_eV": 7.51, "bare_electron_affinity_eV": 3.99}, "film": {"formula": "As2Te3", "space_group": "C2/m", "lattice_lengths_A": [14.653, 4.022, 10.022], "face": "(100)", "cells_in_the_ending": 1, "outer_planes_before_relaxing": "Te, AsTe at 1.3 Å, AsTe at 2.6 Å", "on_the_relaxed_bare_face": "each element's outermost atom lies at a depth of 0.0 Å for Te and 1.2 Å for As", "note": "The lattice lengths are the unstrained crystal's, and the bare levels the strained film's.", "hse06_gap_eV": 0.67, "r2scan_rvv10_gap_without_spin_orbit_coupling_eV": 0.57, "spin_orbit_coupling_included": true, "bare_ionisation_energy_eV": 4.86, "bare_electron_affinity_eV": 4.2}, "fit": "2 cells of As₂Te₃(100) on 5 of BaTiO₃(100), with [010] along [011], in 80.5 Å² and 205 atoms; the film is strained by +0.2% and −0.2% in the plane and +0.4% along its normal", "values": {"valence_offset_eV": 2.1, "conduction_offset_eV": -0.75, "work_of_separation_J_per_m2": 0.31, "shortest_distance_across_A": 2.86, "interface_dipole_eV": -0.54, "alignment": "straddling (type I), with the lower conduction edge in As₂Te₃ and the higher valence edge in As₂Te₃"}, "standard_errors": {}, "definitions": {"valence_offset_eV": "The film's valence edge less the substrate's.", "conduction_offset_eV": "The film's conduction edge less the substrate's.", "work_of_separation_J_per_m2": "The energy to part the interface into two relaxed slabs, with the film still strained.", "shortest_distance_across_A": "The shortest distance between an atom of the substrate and one of the film.", "interface_dipole_eV": "How far joining raises the film's levels against the substrate's, from where a common vacuum level puts them."}, "search": ["the learned potential PET-MAD, with D3's dispersion, relaxed 32 placings of 2 pairs of endings, and has a work of separation of 0.33 J/m² for this one", "BaTiO₃ ends, before relaxing and in one cell of its face, in TiO₂, BaO at 2.0 Å", "As₂Te₃ ends, before relaxing and in one cell of its face, in Te, AsTe at 1.3 Å, AsTe at 2.6 Å"], "other_endings": ["in the same DFT with BaTiO₃ ending in BaO, TiO₂ at 2.0 Å, which ranks 0.05 J/m² behind: valence offset +0.03 eV, conduction offset −2.82 eV, dipole +0.98 eV and work of separation 0.26 J/m², with a bare ionisation energy of 3.91 eV for BaTiO₃ and Te–O nearest across (its joined cell's furthest atom, of Te, moved 0.30 Å; less sure, for a field in a slab)"], "bonding": "shortest distance across 2.86 Å (Te–O, the film's atom first); contacts within 1.17 times their covalent radii and 0.7 Å of both atoms' shortest: Te–Ti 2.5 per nm² at 2.93–3.00 Å", "structure": {"cell_A": [[4.013, 0.0, 0.0], [0.053, 20.067, 0.0], [0.0, 0.0, 64.0]], "symbols": "Ba O Ti O O Ba O Ti O O Ba O Ti O O Ba O Ti O O Ba O Ti O O Ba O Ti O O Ba O Ti O O Ba O Ti O O Ba O Ti O O Ba O Ti O O Ba O Ti O O Ba O Ti O O Ba O Ti O O Ba O Ti O O Ba O Ti O O Ba O Ti O O Ba O Ti O O Ba O Ti O O Ba O Ti O O Ba O Ti O O Ba O Ti O O Ba O Ti O O Ba O Ti O O Ba O Ti O O Ba O Ti O O Te As Te As Te Te As Te As Te Te As Te As Te Te As Te As Te Te As Te As Te Te As Te As Te Te As Te As Te Te As Te As Te Te As Te As Te Te As Te As Te Te As Te As Te Te As Te As Te Te As Te As Te Te As Te As Te Te As Te As Te Te As Te As Te", "substrate_atoms": 125, "positions_from_the_learned_potential_A": [[0.06, 20.06, 7.66], [2.07, 2.06, 7.61], [1.98, 1.97, 9.5], [2.05, 0.07, 9.51], [0.07, 2.05, 9.51], [0.01, 0.0, 11.55], [2.07, 2.06, 11.54], [1.97, 1.97, 13.51], [2.06, 0.08, 13.51], [0.09, 2.06, 13.51], [0.01, 0.01, 15.5], [2.07, 2.06, 15.5], [1.97, 1.97, 17.48], [2.06, 0.08, 17.48], [0.09, 2.06, 17.48], [0.01, 0.01, 19.47], [2.07, 2.06, 19.47], [1.95, 1.95, 21.43], [2.07, 0.1, 21.47], [0.1, 2.07, 21.45], [0.02, 0.01, 23.54], [2.07, 2.13, 23.42], [1.95, 2.02, 25.3], [2.09, 0.22, 25.36], [0.14, 2.14, 25.44], [0.02, 4.01, 7.66], [2.08, 6.08, 7.61], [1.99, 5.99, 9.5], [2.06, 4.08, 9.51], [0.08, 6.06, 9.51], [0.02, 4.02, 11.55], [2.08, 6.08, 11.54], [1.98, 5.98, 13.51], [2.07, 4.09, 13.51], [0.1, 6.07, 13.51], [0.02, 4.02, 15.5], [2.08, 6.08, 15.5], [1.98, 5.98, 17.48], [2.07, 4.09, 17.48], [0.1, 6.07, 17.48], [0.02, 4.02, 19.47], [2.08, 6.08, 19.47], [1.96, 5.96, 21.42], [2.07, 4.13, 21.44], [0.11, 6.08, 21.45], [0.01, 4.04, 23.5], [2.08, 6.07, 23.44], [1.96, 5.98, 25.31], [2.11, 4.17, 25.45], [0.16, 6.12, 25.45], [0.03, 8.02, 7.66], [2.09, 10.09, 7.61], [2.01, 10.0, 9.5], [2.07, 8.1, 9.51], [0.09, 10.07, 9.51], [0.03, 8.03, 11.55], [2.09, 10.09, 11.54], [1.99, 9.99, 13.51], [2.08, 8.11, 13.51], [0.11, 10.08, 13.51], [0.03, 8.03, 15.5], [2.09, 10.09, 15.5], [1.99, 9.99, 17.48], [2.08, 8.11, 17.48], [0.11, 10.08, 17.48], [0.03, 8.03, 19.47], [2.09, 10.09, 19.47], [1.98, 9.98, 21.43], [2.09, 8.12, 21.45], [0.13, 10.09, 21.45], [0.03, 8.03, 23.49], [2.11, 10.11, 23.42], [1.97, 9.96, 25.31], [2.12, 8.14, 25.38], [0.18, 10.1, 25.4], [0.04, 12.04, 7.66], [2.1, 14.1, 7.61], [2.02, 14.01, 9.5], [2.08, 12.11, 9.51], [0.1, 14.09, 9.51], [0.04, 12.04, 11.55], [2.1, 14.1, 11.54], [2.0, 14.01, 13.51], [2.09, 12.12, 13.51], [0.12, 14.1, 13.51], [0.04, 12.05, 15.5], [2.1, 14.1, 15.5], [2.0, 14.01, 17.48], [2.09, 12.12, 17.48], [0.12, 14.1, 17.48], [0.04, 12.05, 19.47], [2.1, 14.1, 19.47], [1.99, 13.99, 21.43], [2.1, 12.15, 21.45], [0.14, 14.1, 21.46], [0.04, 12.04, 23.51], [2.11, 14.1, 23.46], [1.99, 13.96, 25.33], [2.13, 12.16, 25.44], [0.19, 14.11, 25.46], [0.05, 16.05, 7.66], [2.11, 18.12, 7.61], [2.03, 18.03, 9.5], [2.09, 16.12, 9.51], [0.11, 18.1, 9.51], [0.05, 16.06, 11.55], [2.11, 18.12, 11.54], [2.01, 18.02, 13.51], [2.1, 16.14, 13.51], [0.13, 18.11, 13.51], [0.05, 16.06, 15.5], [2.11, 18.12, 15.5], [2.01, 18.02, 17.48], [2.1, 16.14, 17.48], [0.13, 18.11, 17.48], [0.05, 16.06, 19.47], [2.11, 18.12, 19.47], [2.0, 18.0, 21.46], [2.11, 16.14, 21.46], [0.16, 18.11, 21.46], [0.06, 16.05, 23.52], [2.14, 18.1, 23.45], [2.01, 17.95, 25.37], [2.15, 16.16, 25.48], [0.21, 18.13, 25.44], [2.36, 7.33, 56.39], [0.35, 8.72, 55.2], [0.35, 4.04, 54.97], [2.36, 5.7, 53.84], [2.37, 11.03, 53.56], [0.35, 7.59, 52.83], [0.34, 2.82, 52.51], [2.35, 4.48, 51.38], [2.36, 9.8, 51.24], [0.36, 11.14, 50.01], [0.35, 6.9, 49.03], [2.36, 8.25, 47.8], [2.35, 3.51, 47.62], [0.34, 5.17, 46.52], [0.36, 10.42, 46.25], [2.36, 7.04, 45.46], [2.34, 2.25, 45.18], [0.34, 3.91, 44.08], [0.36, 9.2, 43.91], [2.36, 10.55, 42.67], [2.35, 6.3, 41.7], [0.35, 7.65, 40.46], [0.34, 2.91, 40.29], [2.35, 4.58, 39.19], [2.36, 9.82, 38.91], [0.35, 6.45, 38.13], [0.36, 11.69, 37.85], [2.34, 3.32, 36.74], [2.36, 8.61, 36.57], [0.36, 9.96, 35.34], [0.35, 5.71, 34.36], [2.35, 7.06, 33.11], [2.34, 2.33, 32.9], [0.34, 4.01, 31.74], [0.35, 9.26, 31.57], [2.34, 5.86, 30.76], [2.36, 11.25, 30.65], [0.32, 2.73, 29.33], [0.38, 8.22, 29.15], [2.37, 9.75, 28.21], [2.39, 17.37, 56.39], [0.38, 18.75, 55.2], [0.37, 14.07, 54.97], [2.38, 15.74, 53.84], [2.34, 0.99, 53.56], [0.38, 17.62, 52.83], [0.37, 12.85, 52.51], [2.38, 14.52, 51.38], [2.39, 19.83, 51.24], [0.33, 1.11, 50.01], [0.37, 16.93, 49.03], [2.38, 18.28, 47.8], [2.38, 13.54, 47.62], [0.37, 15.2, 46.52], [0.33, 0.38, 46.25], [2.38, 17.07, 45.46], [2.37, 12.28, 45.18], [0.36, 13.94, 44.08], [0.38, 19.24, 43.91], [2.34, 0.52, 42.67], [2.38, 16.34, 41.7], [0.37, 17.69, 40.46], [0.37, 12.95, 40.29], [2.38, 14.61, 39.19], [2.39, 19.86, 38.91], [0.38, 16.48, 38.13], [0.33, 1.65, 37.85], [2.37, 13.35, 36.74], [2.39, 18.64, 36.57], [0.38, 19.99, 35.34], [0.37, 15.74, 34.36], [2.38, 17.14, 33.16], [2.36, 12.44, 33.12], [0.36, 14.06, 31.93], [0.37, 19.26, 31.58], [2.37, 15.84, 30.86], [2.32, 1.08, 30.53], [0.36, 12.85, 29.45], [0.37, 17.93, 29.3], [2.37, 19.24, 28.05]], "relaxed_positions_A": [[0.06, 20.06, 7.66], [2.07, 2.06, 7.61], [1.98, 1.97, 9.5], [2.05, 0.07, 9.51], [0.07, 2.05, 9.51], [0.01, 0.0, 11.55], [2.07, 2.06, 11.54], [1.97, 1.97, 13.51], [2.06, 0.08, 13.51], [0.09, 2.06, 13.51], [0.01, 0.01, 15.5], [2.07, 2.06, 15.5], [1.97, 1.97, 17.48], [2.06, 0.08, 17.48], [0.09, 2.06, 17.48], [0.01, 0.01, 19.47], [2.07, 2.06, 19.47], [1.95, 1.95, 21.44], [2.07, 0.1, 21.47], [0.1, 2.06, 21.45], [0.02, 0.01, 23.55], [2.07, 2.12, 23.42], [1.95, 2.03, 25.3], [2.09, 0.22, 25.37], [0.14, 2.14, 25.43], [0.02, 4.01, 7.66], [2.08, 6.08, 7.61], [1.99, 5.99, 9.5], [2.06, 4.08, 9.51], [0.08, 6.06, 9.51], [0.02, 4.02, 11.55], [2.08, 6.08, 11.54], [1.98, 5.98, 13.51], [2.07, 4.09, 13.51], [0.1, 6.07, 13.51], [0.02, 4.02, 15.5], [2.08, 6.08, 15.5], [1.98, 5.98, 17.48], [2.07, 4.09, 17.48], [0.1, 6.07, 17.48], [0.02, 4.02, 19.47], [2.08, 6.08, 19.47], [1.97, 5.96, 21.42], [2.07, 4.12, 21.43], [0.11, 6.08, 21.44], [0.01, 4.04, 23.5], [2.08, 6.07, 23.44], [1.96, 5.98, 25.3], [2.11, 4.17, 25.44], [0.16, 6.12, 25.44], [0.03, 8.02, 7.66], [2.09, 10.09, 7.61], [2.01, 10.0, 9.5], [2.07, 8.1, 9.51], [0.09, 10.07, 9.51], [0.03, 8.03, 11.55], [2.09, 10.09, 11.54], [1.99, 9.99, 13.51], [2.08, 8.11, 13.51], [0.11, 10.08, 13.51], [0.03, 8.03, 15.5], [2.09, 10.09, 15.5], [1.99, 9.99, 17.48], [2.08, 8.11, 17.48], [0.11, 10.08, 17.48], [0.03, 8.03, 19.47], [2.09, 10.09, 19.47], [1.98, 9.98, 21.44], [2.08, 8.12, 21.45], [0.12, 10.09, 21.44], [0.03, 8.02, 23.49], [2.11, 10.1, 23.42], [1.97, 9.94, 25.31], [2.11, 8.12, 25.37], [0.18, 10.08, 25.4], [0.04, 12.04, 7.66], [2.1, 14.1, 7.61], [2.02, 14.01, 9.5], [2.08, 12.11, 9.51], [0.1, 14.09, 9.51], [0.04, 12.04, 11.55], [2.1, 14.1, 11.54], [2.0, 14.01, 13.51], [2.09, 12.12, 13.51], [0.12, 14.1, 13.51], [0.04, 12.05, 15.5], [2.1, 14.1, 15.5], [2.0, 14.01, 17.48], [2.09, 12.12, 17.48], [0.12, 14.1, 17.48], [0.04, 12.05, 19.47], [2.1, 14.1, 19.47], [1.99, 13.99, 21.43], [2.1, 12.14, 21.45], [0.14, 14.1, 21.46], [0.04, 12.04, 23.52], [2.11, 14.09, 23.46], [1.99, 13.96, 25.33], [2.13, 12.15, 25.44], [0.18, 14.11, 25.45], [0.05, 16.05, 7.66], [2.11, 18.12, 7.61], [2.03, 18.03, 9.5], [2.09, 16.12, 9.51], [0.11, 18.1, 9.51], [0.05, 16.06, 11.55], [2.11, 18.12, 11.54], [2.01, 18.02, 13.51], [2.1, 16.14, 13.51], [0.13, 18.11, 13.51], [0.05, 16.06, 15.5], [2.11, 18.12, 15.5], [2.01, 18.02, 17.48], [2.1, 16.14, 17.48], [0.13, 18.11, 17.48], [0.05, 16.06, 19.47], [2.11, 18.12, 19.47], [2.0, 18.0, 21.46], [2.11, 16.14, 21.46], [0.15, 18.11, 21.46], [0.06, 16.05, 23.53], [2.14, 18.1, 23.45], [2.01, 17.95, 25.37], [2.14, 16.16, 25.47], [0.21, 18.13, 25.44], [2.36, 7.32, 56.39], [0.34, 8.71, 55.2], [0.34, 4.03, 54.97], [2.35, 5.69, 53.84], [2.36, 11.01, 53.56], [0.34, 7.58, 52.83], [0.33, 2.81, 52.51], [2.34, 4.47, 51.38], [2.36, 9.79, 51.24], [0.35, 11.13, 50.01], [0.34, 6.88, 49.03], [2.35, 8.24, 47.8], [2.34, 3.5, 47.62], [0.34, 5.16, 46.52], [0.35, 10.41, 46.24], [2.35, 7.03, 45.46], [2.33, 2.24, 45.18], [0.33, 3.9, 44.08], [0.35, 9.19, 43.9], [2.36, 10.54, 42.67], [2.35, 6.29, 41.69], [0.34, 7.64, 40.46], [0.33, 2.9, 40.28], [2.34, 4.57, 39.18], [2.35, 9.81, 38.91], [0.34, 6.44, 38.13], [0.35, 11.68, 37.84], [2.33, 3.3, 36.74], [2.35, 8.6, 36.57], [0.35, 9.95, 35.34], [0.34, 5.7, 34.36], [2.34, 7.08, 33.11], [2.33, 2.34, 32.91], [0.33, 4.03, 31.79], [0.35, 9.27, 31.59], [2.34, 5.85, 30.77], [2.36, 11.23, 30.7], [0.31, 2.74, 29.38], [0.37, 8.26, 29.17], [2.37, 9.81, 28.21], [2.38, 17.36, 56.39], [0.37, 18.74, 55.2], [0.37, 14.06, 54.97], [2.38, 15.73, 53.84], [2.33, 0.98, 53.56], [0.37, 17.61, 52.83], [0.36, 12.84, 52.51], [2.37, 14.51, 51.38], [2.38, 19.82, 51.24], [0.33, 1.1, 50.01], [0.37, 16.92, 49.03], [2.37, 18.27, 47.8], [2.37, 13.53, 47.62], [0.36, 15.19, 46.52], [0.32, 0.37, 46.24], [2.38, 17.06, 45.46], [2.36, 12.27, 45.18], [0.35, 13.93, 44.08], [0.38, 19.23, 43.9], [2.33, 0.51, 42.67], [2.37, 16.33, 41.69], [0.37, 17.68, 40.46], [0.36, 12.94, 40.28], [2.37, 14.6, 39.18], [2.38, 19.85, 38.91], [0.37, 16.47, 38.13], [0.32, 1.64, 37.84], [2.36, 13.34, 36.74], [2.38, 18.63, 36.57], [0.38, 19.98, 35.34], [0.36, 15.73, 34.36], [2.37, 17.13, 33.14], [2.37, 12.45, 33.14], [0.36, 14.07, 31.97], [0.36, 19.27, 31.59], [2.37, 15.82, 30.86], [2.31, 1.09, 30.54], [0.36, 12.8, 29.48], [0.36, 17.97, 29.32], [2.36, 19.28, 28.03]], "largest_force_eV_per_A": 0.036}, "run_times": ["structure search with the learned potential PET-MAD and D3 (205 atoms): 627 s on 16 vCPUs (AMD EPYC).", "r²SCAN+rVV10 potentials and edges of a bulk crystal in our DFT code, 2 runs (5 to 10 atoms): 6 to 17 s each on 16 vCPUs (AMD EPYC, Intel Xeon).", "HSE06 band edges of a bulk crystal in our DFT code, 2 runs (5 to 10 atoms): 19 s each on 16 vCPUs (AMD EPYC, Intel Xeon).", "r²SCAN+rVV10 relaxation of a slab in our DFT code, 5 runs (80 to 205 atoms): 180 to 3,488 s each on 16 vCPUs (AMD EPYC).", "r²SCAN+rVV10 single point of a slab in our DFT code, 2 runs (205 atoms): 411 to 818 s each on 60 vCPUs (Intel Xeon).", "r²SCAN+rVV10 single point of a slab in our DFT code, 3 runs (80 to 125 atoms): 89 to 139 s each on 16 vCPUs (AMD EPYC)."]}